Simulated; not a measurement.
{"formula": "GdOAt", "space_group": "P4/nmm", "property": "orbital make-up of the electronic states", "method": {"name": "r²SCAN+rVV10, with Löwdin's projections of the states", "program": "our DFT code", "known_error": "In our tests on 61 crystals, our DFT code and VASP agreed within 0.05 eV on a centre and 1 point on a share nine times in ten, but another choice of orbitals often changes a share by 10 to 60% of itself, and typically moves a centre by 0.1 eV, or by 0.3 for an early metal's d and 0.7 for a metal's p."}, "notes": ["Our DFT code projects the states on free atoms' orbitals, made orthogonal by Löwdin's method, and our own script averages over energy, so counts and shares are approximate.", "A shell's centre is the mean energy of the middle 80% of its filled states, over all its element's atoms, and its marks are the means around their 10% and 90% points. Its count includes its share of the bonds, so a formally empty shell has one too.", "What a shell has below the lowest energy that is counted, as in the 2s bands of N, O and F, is left out, so its count can be short.", "r²SCAN puts Gd's filled 4f states about 3 eV too high, and its empty ones too low.", "Energies are from the valence-band top, and states are counted down to −12 eV. A shell may have gaps between its marks, so its centre is a mean and needn't be a level. Weight in a distant band can pull a mark far out, and the centre too.", "The shares of the highest filled and the lowest empty state are means over any states that are degenerate with them. Those within 0.3 eV can differ, since a flatter band nearby can outweigh that state.", "The rest of the states lies in shells that aren't named, such as most elements' outer s, or in no orbital, as between the atoms. Most metals' empty p shells aren't projected on, so their neighbours' counts and shares take in part of that weight.", "The d shell of Gd is wide enough to take in part of the neighbours' states, so its weight in the filled states can be too high.", "These states are calculated without spin–orbit coupling, which would split At 6p and Gd 4f.", "The remaining notes are on the crystal's structure and ground state.", "Nearly all the compounds of At from which the hull is built are copies of like elements' compounds, so a missing competing phase is likelier than usual.", "Spin–orbit coupling, left out unless a result names it, is strong in At. In our r²SCAN tests it raised four astatides' formation energies by 0.2 eV per At atom, lowered KAtF₄'s by as much, and narrowed the astatides' gaps by up to 0.9 eV.", "The gap in r²SCAN+rVV10 is typically 20 to 30% too narrow, by our tests.", "With spin–orbit coupling a gap in r²SCAN+rVV10 is usually too narrow, so it needn't be nearer the real one than the gap without.", "r²SCAN+rVV10 can choose the wrong magnetic order, or give one to a crystal that really has none."], "values": {"filled_shells": {"Gd 5d": {"electrons_per_atom": 1.3, "centre_eV": -3.31, "lower_mark_eV": -4.5, "upper_mark_eV": -1.3}, "Gd 4f": {"electrons_per_atom": 7.1, "centre_eV": -3.98, "lower_mark_eV": -4.3, "upper_mark_eV": -3.4}, "O 2p": {"electrons_per_atom": 4.8, "centre_eV": -3.37, "lower_mark_eV": -4.5, "upper_mark_eV": -1.9}, "At 6p": {"electrons_per_atom": 5.3, "centre_eV": -1.65, "lower_mark_eV": -3.2, "upper_mark_eV": -0.5}}, "shares_within_0.3_eV_of_the_valence_band_top_percent": {"At 6p": 88, "Gd 5d": 6, "O 2p": 4, "Gd 4f": 1, "the rest": 1}, "shares_within_0.3_eV_of_the_conduction_band_bottom_percent": {"Gd 4f": 93, "Gd 5d": 4, "At 6p": 1, "the rest": 2}, "shares_of_the_highest_filled_state_percent": {"At 6p": 89, "Gd 5d": 5, "O 2p": 5, "Gd 4f": 1, "the rest": 1}, "shares_of_the_lowest_empty_state_percent": {"Gd 4f": 86, "Gd 5d": 10, "the rest": 4}}, "structure": {"origin_choice": 2, "cell": {"a": 4.003, "c": 9.485}, "sites": [["Gd", "2c", 0.25, 0.25, 0.116], ["O", "2a", 0.75, 0.25, 0], ["At", "2c", 0.25, 0.25, 0.6743]], "relaxed_in": "r²SCAN+rVV10", "starting_structure": "a guess, made by putting other elements into another crystal's structure, with its cell estimated from like compounds, by learned potentials and a fit to DFT's volumes"}, "ground_state": {"method": "r²SCAN+rVV10", "program": "our DFT code", "energy_above_hull_meV_per_atom": 0, "magnetic_order": "antiferromagnetic"}, "run_times": {"this_property": ["Our DFT code, r²SCAN+rVV10 single point with density of states (6 atoms, 108 k-points, 1,176-point k-mesh for the density of states, spin-polarised): 51 s on 16 vCPUs (Intel Xeon)."]}}